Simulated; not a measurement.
{"property": "nucleation of a metal on a surface: a small cluster, flat against heaped", "metal": "Ru", "atoms": 3, "substrate": "β-Si₃N₄(10-10) with 4.5 NH₂ and 4.5 NH per nm²", "series": ["Ru clusters on β-Si₃N₄(10-10) with 4.5 NH₂ and 4.5 NH per nm², by the number of atoms", "Clusters of 3 atoms on β-Si₃N₄(10-10) with 4.5 NH₂ and 4.5 NH per nm², by the metal", "Clusters of 3 Ru atoms, by the substrate"], "slab": "The slab was cut from the bulk crystal, with six planes of Si. Its lowest layers are held at the bulk's places, and their cut bonds are capped with H. Its top was annealed with the learned potential PET-MAD-S 1.6, and r²SCAN+rVV10 then chose among several forms. Its cell has 120 atoms.", "method": "Plane-wave PAW DFT, with a dipole correction, a 2×2 k-mesh and 0.03 eV of Gaussian smearing, from which the energies are extrapolated to none. r²SCAN+rVV10 (cutoff 510 eV) chose the structures. PBEsol (510 eV) and rev-vdW-DF2 (510 eV) relaxed those again wherever they give a value, with no wider search. All are on r²SCAN+rVV10's lattice. In the DFT code each final energy had a search for lower electronic states with collinear spins, which doesn't try every magnetic order. There is no spin–orbit, zero-point or thermal term, and no vibrations were calculated. The free atom is in each method's lowest state, which needn't be the real atom's.", "search": "The learned potentials PET-MAD-S v1.6.0 and PET-OMat-S v1.0.0 (with D3) and a third one relaxed 434 random, grown and altered starts, some of them as deep as the lone adatom, and any that split or came within 4.3 Å of its periodic image was dropped. r²SCAN+rVV10 at 450 eV on a 1×1 k-mesh shifted off Γ began to relax 43 of their low structures, and went on with 18, of which 6 had the full settings. A potential also chose some of the relaxations' steps, but every structure here ends on DFT's own forces (at most 0.06 eV/Å, or 0.08 in the other relaxed methods).", "definitions": "A cluster is heaped if an atom sits on top of others, or stands over 1.2 Å above one and clearly further from the slab, so an upright one counts. Any other is called flat, and can be tilted, puckered or even three-dimensional. Either may be a saddle. One under which a bond of the slab has parted counts apart, as reacted. Reactions, alloying and defects weren't searched for. But for their difference, the energies are of the lower of flat and heaped, and a positive binding is a gain.", "known_errors": "This method missed our own marks against measurements. In r²SCAN+rVV10, dimers' binding on metals had a median error of 47% (0.09 eV; always guessing the measured median gives 34%), too strong in 6 of 14, with the right sign in 10 of 11 changes over 0.1 eV. Lone atoms' binding, nearly all on metals, had a median error of 26% (0.53 eV; always guessing the measured median gives 15%), too strong in 21 of 26, with the right sign in 48 of 62 changes over 0.1 eV. Whether the flat cluster of six is the lower gave the observed wetting in 50 of 59 pairs, and wrongly said 'wets' in 9 and 'does not wet' in 0, while guessing that metals alone are wetted gets 50. No nitride, silica or passivated face was among these. A search of twice the effort from another seed, on 25 random pairs of this sort, ended over 0.1 eV lower for 8 of 129 structures and as much higher for 1 (by at most 1.2 eV, or 11% of that one's binding against free atoms). It found 6 forms that the first hadn't, and missed 3. With a denser mesh (and a metal one layer thicker) or a wider sheet, the binding per atom of 12 clusters of four against free atoms moved by at most 0.09 eV (2%). Heaped less flat moved by at most 0.11 eV (10% of its mean size), but for one case whose new search missed the lowest heap, by 2.0 eV.", "doubts": ["Some of these results are doubtful; see the notes after them."], "note": "Its heaped form reaches 0.8 Å deeper than the flat one, into the surface or a hollow of it, and so isn't a mound on top.", "energies_eV": {"heaped less flat, for the whole cluster (positive if flat is lower)": {"r²SCAN+rVV10": 0.05, "PBEsol": 0.04, "rev-vdW-DF2": 0.04}, "binding per atom, against lone adatoms": {"r²SCAN+rVV10": 1.66, "PBEsol": 1.07, "rev-vdW-DF2": 1.41}, "binding of the last atom, against a lone adatom": {"r²SCAN+rVV10": 2.76, "PBEsol": 2.31, "rev-vdW-DF2": 2.44}, "energy per atom over the bulk metal": {"r²SCAN+rVV10": 3.54, "PBEsol": 3.84, "rev-vdW-DF2": 3.61}, "binding per atom, against free atoms": {"r²SCAN+rVV10": 3.13, "PBEsol": 3.93, "rev-vdW-DF2": 3.54}}, "agreement_on_the_sign": {"heaped less flat, for the whole cluster (positive if flat is lower)": "too close to tell, as a value is within 0.05 eV of zero", "binding per atom, against lone adatoms": "all 3 methods agree"}, "reacted_over_the_lowest_intact_in_r²SCAN+rVV10_eV": -1.2, "structures_in_r²SCAN+rVV10": {"surface_cell_ang": [[11.56, 0.0], [-1.57, 11.45]], "flat": {"shape": "planar", "raised_atoms": 0, "distances_between_neighbours_ang": [2.31, 2.4, 2.4], "each_atom's_nearest_in_the_slab_ang": ["H 2.76, H 2.95", "N 2.13, N 2.20, Si 2.36", "N 2.20"], "heights_over_the_clean_slab's_highest_atom_but_H_ang": [0.99, 0.56, 0.67], "largest_move_of_a_slab_atom_but_H_ang": 1.46, "bader_charge_e": -0.07, "atoms'_Hirshfeld_moments_muB": [2.5, 1.4, 2.1], "moment_of_the_cell_muB": 6.0, "highest_filled_and_lowest_empty_level_on_the_mesh_from_the_vacuum_eV": [-3.65, -2.77], "binding_within_the_cluster_lifted_off_and_frozen_eV": 6.56, "binding_of_that_frozen_cluster_to_the_slab_eV": 2.84, "distance_to_its_periodic_image_ang": 9.3, "atoms_from_its_middle_ang": ["Ru -0.41 -1.26 0.25", "Ru 1.36 0.30 -0.18", "Ru -0.95 0.96 -0.07"], "nearest_slab_atoms_ang": ["N 2.15 2.20 -0.72", "N 3.31 -0.56 -0.72", "N -1.02 3.06 -0.73", "Si 1.34 1.35 -2.29", "H 4.04 0.01 -0.31", "H -0.29 3.58 -0.24", "H -1.91 3.49 -0.43", "H 3.16 2.29 -0.75", "H 1.76 3.01 -0.27", "H -0.20 -2.80 -2.03", "H 3.49 -1.50 -0.36", "H -2.23 -1.01 -2.06", "N 0.26 0.22 -3.21", "Si 3.46 -0.56 -2.51", "N 2.93 0.98 -2.99", "Si -0.91 3.23 -2.50"]}, "heaped": {"shape": "planar", "raised_atoms": 1, "distances_between_neighbours_ang": [2.27, 2.3, 2.51], "each_atom's_nearest_in_the_slab_ang": ["N 2.23, N 2.30", "H 2.63", "H 2.25, N 2.36, N 2.53"], "heights_over_the_clean_slab's_highest_atom_but_H_ang": [0.45, 1.27, -0.28], "largest_move_of_a_slab_atom_but_H_ang": 0.2, "bader_charge_e": -0.07, "atoms'_Hirshfeld_moments_muB": [1.5, 2.3, 2.0], "moment_of_the_cell_muB": 6.0, "highest_filled_and_lowest_empty_level_on_the_mesh_from_the_vacuum_eV": [-3.04, -2.42], "binding_within_the_cluster_lifted_off_and_frozen_eV": 6.51, "binding_of_that_frozen_cluster_to_the_slab_eV": 2.83, "distance_to_its_periodic_image_ang": 9.3, "atoms_from_its_middle_ang": ["Ru 0.66 1.23 -0.03", "Ru -0.99 -0.08 0.79", "Ru 0.33 -1.15 -0.76"], "nearest_slab_atoms_ang": ["N 2.77 1.81 -0.46", "H -1.25 0.05 -1.83", "N 0.51 3.49 -0.45", "N 1.35 -2.07 -2.67", "N -0.86 -0.16 -2.76", "H 2.00 -2.70 -2.19", "H 3.39 1.08 -0.11", "H 3.04 2.68 -0.01", "H -0.41 3.81 -0.14", "H 1.18 3.99 0.13", "H -1.51 -3.44 0.02", "H -3.54 -1.71 0.02", "Si 2.88 1.91 -2.22", "N 1.85 0.76 -2.98", "Si 2.37 -0.83 -3.39", "Si 0.67 3.79 -2.18", "Si 0.18 1.07 -3.36", "N -0.38 2.66 -2.93"]}, "reacted": {"shape": "planar", "distances_between_neighbours_ang": [2.35, 2.45], "each_atom's_nearest_in_the_slab_ang": ["H 1.79, N 1.99, N 2.11", "H 1.75, N 1.97, N 2.16", "H 1.68, N 2.14, N 2.22, N 2.27, N 2.46"], "heights_over_the_clean_slab's_highest_atom_but_H_ang": [0.58, 0.61, -0.86], "slab_bonds_parted": {"H–N": 2}, "largest_move_of_a_slab_atom_but_H_ang": 0.51, "bader_charge_e": 1.31, "atoms'_Hirshfeld_moments_muB": [0.9, 1.0, 0.0], "moment_of_the_cell_muB": 2.0, "highest_filled_and_lowest_empty_level_on_the_mesh_from_the_vacuum_eV": [-3.45, -2.35], "distance_to_its_periodic_image_ang": 8.1, "atoms_from_its_middle_ang": ["Ru 0.42 0.03 0.47", "Ru -1.33 1.74 0.50", "Ru 0.91 -1.77 -0.97"], "nearest_slab_atoms_ang": ["H 0.15 -2.16 0.48", "H -1.22 0.13 1.17", "N 0.55 1.95 -0.04", "N 2.38 -0.41 -0.22", "N -1.65 3.80 -0.08", "N 1.87 -0.94 -2.78", "N -0.90 -1.87 -2.34", "N 1.35 -3.75 -2.35", "Si 0.16 -0.62 -3.02", "H -1.51 -1.45 -1.64", "H 1.16 2.54 0.54", "H -0.93 4.34 0.41", "Si 2.41 -2.56 -3.07", "H 3.07 -0.49 0.52", "H 1.82 -4.28 -1.63", "H -2.55 4.20 0.22", "Si 2.84 0.15 -1.78", "Si 0.66 2.08 -1.78", "H -3.16 0.03 -1.38", "Si -1.51 3.99 -1.83", "H 3.90 -2.34 0.15", "N -0.35 0.99 -2.65"]}}, "lone_adatom": {"binding_against_the_free_atom_eV": {"r²SCAN+rVV10": 1.47, "PBEsol": 2.86, "rev-vdW-DF2": 2.13}, "in_r²SCAN+rVV10": {"each_atom's_nearest_in_the_slab_ang": ["N 2.09, N 2.09, Si 2.30, Si 2.31, N 2.37, N 2.40"], "heights_over_the_clean_slab's_highest_atom_but_H_ang": [-0.51], "largest_move_of_a_slab_atom_but_H_ang": 0.25, "bader_charge_e": -0.2, "atoms'_Hirshfeld_moments_muB": [0.0], "moment_of_the_cell_muB": 0.0, "highest_filled_and_lowest_empty_level_on_the_mesh_from_the_vacuum_eV": [-2.61, -0.99]}}, "free_atom's_unpaired_electrons": {"r²SCAN+rVV10": 4.0, "PBEsol": 4.0, "rev-vdW-DF2": 4.0, "HSE06+D3(BJ)": 4.0}, "bulk_metal_cohesive_energy_eV": {"r²SCAN+rVV10": 6.67, "PBEsol": 7.77, "rev-vdW-DF2": 7.16}, "clean_slab_in_r²SCAN+rVV10": {"band_edges_from_the_vacuum_on_a_2x2_mesh_through_Gamma_eV": [-4.8, -0.71]}, "other_runs": "Those of the lone adatom, the clean slab and the other references are in this pair's record of two atoms, and each smaller cluster's in its own.", "notes_on_the_results": {"doubts": ["Under the lone adatom, a slab atom over 4.5 Å away moved by 1.1 Å, so its energy may include a change of the surface itself.", "Under the heaped cluster of 2, a slab atom over 4.5 Å away moved by 1.0 Å, so its energy may include a change of the surface itself.", "Under the flat cluster, a slab atom over 4.5 Å away moved by 1.1 Å, so its energy may include a change of the surface itself.", "With 1, 2 and 3 Ru a reacted structure lies lower in r²SCAN+rVV10, so the intact ones that the energies use are only metastable."]}, "run_times": ["relaxations with a learned potential, and not DFT, 4 runs (123 atoms): 1 to 27 s each on one shared H100.", "search for a cluster's structures on the learned potential PET-MAD-S v1.6.0 (123 atoms): 1,155 s on 8 vCPUs (AMD EPYC).", "search for a cluster's structures on the learned potential PET-OMat-S v1.0.0 (123 atoms): 767 s on 8 vCPUs (AMD EPYC).", "r²SCAN+rVV10 points of a first look at a cluster, in the DFT code, 12 runs (123 atoms): 193 to 525 s each on 8 vCPUs (AMD EPYC, Intel Xeon).", "r²SCAN+rVV10 points of a first look at a cluster (first steps chosen on PET-OMat-S v1.0.0, corrected to them), in the DFT code, 6 runs (123 atoms): 193 to 578 s each on 8 vCPUs (AMD EPYC, Intel Xeon).", "r²SCAN+rVV10 points of a first look at a cluster (first steps chosen on PET-MAD-S v1.6.0, corrected to them), in the DFT code, 5 runs (123 atoms): 165 to 931 s each on 8 vCPUs (AMD EPYC, Intel Xeon).", "r²SCAN+rVV10 points that relax a cluster, in the DFT code, 6 runs (123 atoms): 109 to 496 s each on 8 vCPUs (AMD EPYC).", "r²SCAN+rVV10 points that relax a cluster (first steps chosen on PET-MAD-S v1.6.0, corrected to them), in the DFT code, 2 runs (123 atoms): 219 to 377 s each on 8 vCPUs (AMD EPYC).", "r²SCAN+rVV10 points that relax a cluster (first steps chosen on PET-OMat-S v1.0.0, corrected to them), in the DFT code (123 atoms): 596 s on 8 vCPUs (Intel Xeon).", "r²SCAN+rVV10 points that relax a cluster, with the search for lower states, in the DFT code, 4 runs (123 atoms): 591 to 943 s each on 16 vCPUs (AMD EPYC).", "r²SCAN+rVV10 points that relax a cluster, with the search for lower states (first steps chosen on PET-OMat-S v1.0.0, corrected to them), in the DFT code (123 atoms): 1,193 s on 16 vCPUs (AMD EPYC).", "search for a cluster's structures at the lone adatom's depth, on the learned potential PET-MAD-S v1.6.0, 3 runs (123 atoms): 189 to 524 s each on 16 vCPUs (AMD EPYC, Intel Xeon).", "search for a cluster's structures at the lone adatom's depth, on the learned potential PET-OMat-S v1.0.0, 3 runs (123 atoms): 192 to 235 s each on 16 vCPUs (AMD EPYC, Intel Xeon).", "r²SCAN+rVV10 points of a first look at a cluster (first steps chosen on PET-MAD-S v1.6.0, corrected to them), in the DFT code, 10 runs (123 atoms): 26 to 46 s each on one H100.", "r²SCAN+rVV10 points of a first look at a cluster (first steps chosen on PET-OMat-S v1.0.0, corrected to them), in the DFT code, 10 runs (123 atoms): 22 to 55 s each on one H100.", "r²SCAN+rVV10 points that relax a cluster (first steps chosen on PET-OMat-S v1.0.0, corrected to them), in the DFT code, 5 runs (123 atoms): 38 to 52 s each on one H100.", "r²SCAN+rVV10 points that relax a cluster (first steps chosen on PET-MAD-S v1.6.0, corrected to them), in the DFT code, 4 runs (123 atoms): 27 to 61 s each on one H100.", "r²SCAN+rVV10 points that relax a cluster, with the search for lower states (first steps chosen on PET-MAD-S v1.6.0, corrected to them), in the DFT code (123 atoms): 43 s on one H100.", "PBEsol points that relax a cluster, with the search for lower states, in the DFT code, 2 runs (123 atoms): 585 to 837 s each on 16 vCPUs (Intel Xeon).", "rev-vdW-DF2 points that relax a cluster, with the search for lower states, in the DFT code, 2 runs (123 atoms): 385 to 931 s each on 16 vCPUs (AMD EPYC, Intel Xeon).", "r²SCAN+rVV10 single points of a cluster lifted off its slab, with the search for lower states, in the DFT code, 2 runs (3 atoms): 124 to 198 s each on 8 vCPUs (AMD EPYC)."]}